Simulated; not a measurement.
{"series": "Reactions of Ir(MeCp)(chd) in the gas: exchange at Ir–MeCp", "what_changes": "the other molecule", "about": "These values are gathered from the members' own records, and the series may have further members that aren't given here. A pair of members is compared in the methods that have both. The methods disagree on it if two put it in opposite orders, each by more than any stated margin, and it's otherwise too close to tell if one is within that margin. Signs are counted likewise. A percentage is null where the mean size is within the margin. Agreement between methods doesn't show that they're right.", "quantities": [{"quantity": "the reaction's enthalpy at 298 K, in kJ/mol", "methods_and_checks": ["Single points in def2-TZVPD in PySCF, on ωB97X-D3(BJ) structures (or in a few cases ωB97X-V's) that the learned potential OrbMol-v2 proposed, with harmonic thermal terms. Each is one reaction of free molecules in the gas, which was listed by rule, and the pair may react faster in another way. Against measurements on small molecules, ωB97M-V missed three of our five marks. Its reaction enthalpies are off by 7 kJ/mol on average (8%) in 27 cases with no transition metal, which passed, and by 20 (24%) in 14 with one, which missed. Its 16 rates of abstraction are off threefold on average, which passed. Its 12 other rates are off twentyfold, and their changes between like cases by 106%, which missed. The worst are its only two of transition metals: Ti(NMe2)4 with NH3 is ten million times too slow, for no known reason, and Fe(CO)4 with H2, which changes spin, 20,000 times too fast. Its 20 activation energies are off by 7 kJ/mol (42%), which missed. In that order CCSD(T), which lacks that Ti case, is off by 6%, 16%, elevenfold, eightfold and 21%. Four more cases have no calculated rate. Nearly all the rates are of silanes and germanes, and none is of Mo, W, Ru, Rh or Ir, nor of an exchange between centres, a silylation, an addition to an oxo or a transfer of O."], "members": [{"member": "Ir(MeCp)(chd) + Al(CH3)3 → Ir(CH3)(chd) + Al(MeCp)(CH3)2 (MeCp is methylcyclopentadienyl, C6H7) (chd is 1,3-cyclohexadiene, C6H8)", "ωB97M-V": 185.0, "PW6B95-D3(BJ)": 170.4, "PBE0-D3(BJ)": 175.3, "r²SCAN-D4": 161.6}, {"member": "Ir(MeCp)(chd) + AlCl3 → Ir(chd)Cl + Al(MeCp)Cl2 (MeCp is methylcyclopentadienyl, C6H7) (chd is 1,3-cyclohexadiene, C6H8)", "ωB97M-V": 157.3, "PW6B95-D3(BJ)": 139.4, "PBE0-D3(BJ)": 144.1, "r²SCAN-D4": 136.0}, {"member": "Ir(MeCp)(chd) + AlH3 → IrH(chd) + AlH2(MeCp) (MeCp is methylcyclopentadienyl, C6H7) (chd is 1,3-cyclohexadiene, C6H8)", "ωB97M-V": 162.1, "PW6B95-D3(BJ)": 148.4, "PBE0-D3(BJ)": 152.8, "r²SCAN-D4": 139.6}, {"member": "Ir(MeCp)(chd) + CH3OH → Ir(CH3O)(chd) + MeCpH (MeCp is methylcyclopentadienyl, C6H7) (chd is 1,3-cyclohexadiene, C6H8)", "ωB97M-V": 179.7, "PW6B95-D3(BJ)": 172.5, "PBE0-D3(BJ)": 172.7, "r²SCAN-D4": 148.5}, {"member": "Ir(MeCp)(chd) + HBr → Ir(chd)Br + MeCpH (MeCp is methylcyclopentadienyl, C6H7) (chd is 1,3-cyclohexadiene, C6H8)", "ωB97M-V": 94.2, "PW6B95-D3(BJ)": 85.7, "PBE0-D3(BJ)": 85.3, "r²SCAN-D4": 73.7}, {"member": "Ir(MeCp)(chd) + HCOOH → Ir(HCOO)(chd) + MeCpH (MeCp is methylcyclopentadienyl, C6H7) (chd is 1,3-cyclohexadiene, C6H8)", "ωB97M-V": 122.5, "PW6B95-D3(BJ)": 121.5, "PBE0-D3(BJ)": 126.7, "r²SCAN-D4": 105.1}, {"member": "Ir(MeCp)(chd) + HCl → Ir(chd)Cl + MeCpH (MeCp is methylcyclopentadienyl, C6H7) (chd is 1,3-cyclohexadiene, C6H8)", "ωB97M-V": 109.7, "PW6B95-D3(BJ)": 101.7, "PBE0-D3(BJ)": 101.7, "r²SCAN-D4": 87.2}, {"member": "Ir(MeCp)(chd) + HI → Ir(chd)I + MeCpH (MeCp is methylcyclopentadienyl, C6H7) (chd is 1,3-cyclohexadiene, C6H8)", "ωB97M-V": 87.3, "PW6B95-D3(BJ)": 76.9, "PBE0-D3(BJ)": 75.9, "r²SCAN-D4": 66.4}, {"member": "Ir(MeCp)(chd) + N2H4 → Ir(NH2NH)(chd) + MeCpH (MeCp is methylcyclopentadienyl, C6H7) (chd is 1,3-cyclohexadiene, C6H8)", "ωB97M-V": 160.5, "PW6B95-D3(BJ)": 156.7, "PBE0-D3(BJ)": 155.5, "r²SCAN-D4": 136.9}, {"member": "Ir(MeCp)(chd) + SiH4 → Ir(SiH3)(chd) + MeCpH (MeCp is methylcyclopentadienyl, C6H7) (chd is 1,3-cyclohexadiene, C6H8)", "note": "Its own record has doubts. ", "ωB97M-V": 213.1, "PW6B95-D3(BJ)": 206.0, "PBE0-D3(BJ)": 200.2, "r²SCAN-D4": 192.5}], "agreement": {"margin": 4.0, "all methods": {"on_each_member's_sign": {"agree": 10, "disagree": 0}, "on_each_pair's_order": {"agree": 41, "disagree": 0, "too_close_to_tell": 4}}, "PW6B95-D3(BJ) against ωB97M-V": {"on_each_member's_sign": {"agree": 10, "disagree": 0}, "on_each_pair's_order": {"agree": 42, "disagree": 0, "too_close_to_tell": 3}, "mean_difference": -9.22, "mean_absolute_difference_as_percent_of_the_mean_size": 6.3, "mean_absolute_difference_in_changes_between_members_as_percent_of_their_mean_size": 12.1}, "PBE0-D3(BJ) against ωB97M-V": {"on_each_member's_sign": {"agree": 10, "disagree": 0}, "on_each_pair's_order": {"agree": 42, "disagree": 0, "too_close_to_tell": 3}, "mean_difference": -8.12, "mean_absolute_difference_as_percent_of_the_mean_size": 6.1, "mean_absolute_difference_in_changes_between_members_as_percent_of_their_mean_size": 10.7}, "r²SCAN-D4 against ωB97M-V": {"on_each_member's_sign": {"agree": 10, "disagree": 0}, "on_each_pair's_order": {"agree": 42, "disagree": 0, "too_close_to_tell": 3}, "mean_difference": -22.4, "mean_absolute_difference_as_percent_of_the_mean_size": 15.2, "mean_absolute_difference_in_changes_between_members_as_percent_of_their_mean_size": 7.4}}}, {"quantity": "the enthalpy of the fastest path's highest saddle over the free reactants at 298 K, in kJ/mol", "methods_and_checks": ["Single points in def2-TZVPD in PySCF, on ωB97X-D3(BJ) structures (or in a few cases ωB97X-V's) that the learned potential OrbMol-v2 proposed, with harmonic thermal terms. Each is one reaction of free molecules in the gas, which was listed by rule, and the pair may react faster in another way. Against measurements on small molecules, ωB97M-V missed three of our five marks. Its reaction enthalpies are off by 7 kJ/mol on average (8%) in 27 cases with no transition metal, which passed, and by 20 (24%) in 14 with one, which missed. Its 16 rates of abstraction are off threefold on average, which passed. Its 12 other rates are off twentyfold, and their changes between like cases by 106%, which missed. The worst are its only two of transition metals: Ti(NMe2)4 with NH3 is ten million times too slow, for no known reason, and Fe(CO)4 with H2, which changes spin, 20,000 times too fast. Its 20 activation energies are off by 7 kJ/mol (42%), which missed. In that order CCSD(T), which lacks that Ti case, is off by 6%, 16%, elevenfold, eightfold and 21%. Four more cases have no calculated rate. Nearly all the rates are of silanes and germanes, and none is of Mo, W, Ru, Rh or Ir, nor of an exchange between centres, a silylation, an addition to an oxo or a transfer of O."], "members": [{"member": "Ir(MeCp)(chd) + Al(CH3)3 → Ir(CH3)(chd) + Al(MeCp)(CH3)2 (MeCp is methylcyclopentadienyl, C6H7) (chd is 1,3-cyclohexadiene, C6H8)", "ωB97M-V": 85.4, "PW6B95-D3(BJ)": 73.3, "PBE0-D3(BJ)": 79.5, "r²SCAN-D4": 71.0}, {"member": "Ir(MeCp)(chd) + AlCl3 → Ir(chd)Cl + Al(MeCp)Cl2 (MeCp is methylcyclopentadienyl, C6H7) (chd is 1,3-cyclohexadiene, C6H8)", "ωB97M-V": 15.5, "PW6B95-D3(BJ)": 3.3, "PBE0-D3(BJ)": 6.7, "r²SCAN-D4": 2.2}, {"member": "Ir(MeCp)(chd) + AlH3 → IrH(chd) + AlH2(MeCp) (MeCp is methylcyclopentadienyl, C6H7) (chd is 1,3-cyclohexadiene, C6H8)", "ωB97M-V": 29.1, "PW6B95-D3(BJ)": 13.8, "PBE0-D3(BJ)": 16.0, "r²SCAN-D4": 8.5}, {"member": "Ir(MeCp)(chd) + CH3OH → Ir(CH3O)(chd) + MeCpH (MeCp is methylcyclopentadienyl, C6H7) (chd is 1,3-cyclohexadiene, C6H8)", "ωB97M-V": 146.6, "PW6B95-D3(BJ)": 147.3, "PBE0-D3(BJ)": 130.3, "r²SCAN-D4": 104.6}, {"member": "Ir(MeCp)(chd) + HBr → Ir(chd)Br + MeCpH (MeCp is methylcyclopentadienyl, C6H7) (chd is 1,3-cyclohexadiene, C6H8)", "ωB97M-V": 94.2, "PW6B95-D3(BJ)": 86.2, "PBE0-D3(BJ)": 80.5, "r²SCAN-D4": 71.6}, {"member": "Ir(MeCp)(chd) + HCOOH → Ir(HCOO)(chd) + MeCpH (MeCp is methylcyclopentadienyl, C6H7) (chd is 1,3-cyclohexadiene, C6H8)", "ωB97M-V": 141.6, "PW6B95-D3(BJ)": 139.7, "PBE0-D3(BJ)": 125.4, "r²SCAN-D4": 96.7}, {"member": "Ir(MeCp)(chd) + HCl → Ir(chd)Cl + MeCpH (MeCp is methylcyclopentadienyl, C6H7) (chd is 1,3-cyclohexadiene, C6H8)", "ωB97M-V": 117.5, "PW6B95-D3(BJ)": 109.2, "PBE0-D3(BJ)": 104.3, "r²SCAN-D4": 91.8}, {"member": "Ir(MeCp)(chd) + HI → Ir(chd)I + MeCpH (MeCp is methylcyclopentadienyl, C6H7) (chd is 1,3-cyclohexadiene, C6H8)", "ωB97M-V": 83.3, "PW6B95-D3(BJ)": 74.9, "PBE0-D3(BJ)": 67.6, "r²SCAN-D4": 62.1}, {"member": "Ir(MeCp)(chd) + N2H4 → Ir(NH2NH)(chd) + MeCpH (MeCp is methylcyclopentadienyl, C6H7) (chd is 1,3-cyclohexadiene, C6H8)", "ωB97M-V": 153.2, "PW6B95-D3(BJ)": 154.7, "PBE0-D3(BJ)": 131.9, "r²SCAN-D4": 111.7}, {"member": "Ir(MeCp)(chd) + SiH4 → Ir(SiH3)(chd) + MeCpH (MeCp is methylcyclopentadienyl, C6H7) (chd is 1,3-cyclohexadiene, C6H8)", "note": "Its own record has doubts.", "ωB97M-V": 102.7, "PW6B95-D3(BJ)": 107.4, "PBE0-D3(BJ)": 87.2, "r²SCAN-D4": 84.4}], "agreement": {"margin": 4.0, "all methods": {"on_each_member's_sign": {"agree": 9, "disagree": 0, "too_close_to_tell": 1}, "on_each_pair's_order": {"agree": 41, "disagree": 0, "too_close_to_tell": 4}}, "PW6B95-D3(BJ) against ωB97M-V": {"on_each_member's_sign": {"agree": 9, "disagree": 0, "too_close_to_tell": 1}, "on_each_pair's_order": {"agree": 43, "disagree": 0, "too_close_to_tell": 2}, "mean_difference": -5.93, "mean_absolute_difference_as_percent_of_the_mean_size": 7.5, "mean_absolute_difference_in_changes_between_members_as_percent_of_their_mean_size": 14.6}, "PBE0-D3(BJ) against ωB97M-V": {"on_each_member's_sign": {"agree": 10, "disagree": 0}, "on_each_pair's_order": {"agree": 42, "disagree": 0, "too_close_to_tell": 3}, "mean_difference": -14.0, "mean_absolute_difference_as_percent_of_the_mean_size": 14.4, "mean_absolute_difference_in_changes_between_members_as_percent_of_their_mean_size": 8.8}, "r²SCAN-D4 against ωB97M-V": {"on_each_member's_sign": {"agree": 9, "disagree": 0, "too_close_to_tell": 1}, "on_each_pair's_order": {"agree": 43, "disagree": 0, "too_close_to_tell": 2}, "mean_difference": -26.4, "mean_absolute_difference_as_percent_of_the_mean_size": 27.3, "mean_absolute_difference_in_changes_between_members_as_percent_of_their_mean_size": 24.8}}}]}